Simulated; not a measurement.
{"film": "amorphous In–Ga–Zn oxide (In:Ga:Zn = 1:1:2)", "defect": "one added Cl", "series": "Added Cl atoms in amorphous In–Ga–Zn oxide (In:Ga:Zn = 1:1:2), from site to site", "method": "Plane-wave PAW DFT in our DFT code, at the one k-point (¼, ¼, ¼) and at the film's own fixed lattice. r²SCAN found the structures, with the middle of a smooth cutoff at 330 eV in the searches and then at 540 eV. HSE06, DD-PBE0 and HISS are single points at those structures, at 510 eV. DD-PBE0 has 1/ε∞ = 0.28 of exact exchange, by the film's calculated ε∞, and HISS is a double range-separated hybrid. An even number of electrons was relaxed without spin, and then tested for a lower magnetic state in r²SCAN, but not in the hybrids. \"HSE06, relaxed\" is no single point, but has each structure converged again in HSE06. At each charge DFT relaxed starting structures about the site. Where a first round of those gave a form of the wanted sort, with an even number of electrons, a learned potential proposed more. The lowest form of that sort was taken, which needn't be the lowest in the cell. Where hops were searched, it then settled, step by step, into any lower minimum that it reaches with its charge kept, either over less than 0.2 eV or, if that minimum is no hop away, by a way no higher than its lowest hop. The film wasn't annealed about it. Only the ion Cl⁻ was searched, between the film's atoms or in the place of an O that it pushes out. The first starts lay within about 3.5 Å of the chosen O, and were followed wherever they relaxed to. A hop moves the defect by over 1.5 Å, or changes which anions are bonded to each other. It keeps its charge all the way, and in r²SCAN has a barrier back of at least 0.15 eV. Ways on which the charge leaves for a band weren't aimed at, and don't count. A move of under 2.5 Å counts only if the ion both loses a metal and gains one. Changing places with an O was hardly searched. A hop may only cross the void that it's in, and leaving that can take several times as much, so the lowest doesn't show how mobile it is. A hop's barrier is r²SCAN's highest saddle over the start, with no zero-point energy or correction for images. Where it has several, those within 0.1 eV of that one were tested too, and some lower ones, as where its prefactor is large. Its rate adds the waiting time over any of them that lengthens the wait by a quarter or more in some method. An untested one may still be the slowest. A rate is along that one way, and counts no time in any minimum but the start. A hop's end may fall further. A single hop may be undone, so these aren't the activation energies of diffusion. Climbing-image nudged elastic bands (NEBs) ran towards the likeliest neighbouring minima. A saddle was sought at each hump, and any that converged was relaxed down both sides, until saddles, or NEBs with no hump, joined the two ends, or a few rounds had run. The lowest hops found are given, with each sort of end in turn. Rates are from harmonic transition-state theory with quantum modes and no thermal expansion, times Skodje and Truhlar's tunnelling factor for a parabolic barrier. A prefactor is one saddle's rate divided by exp(−barrier/kT), so it includes the zero-point energy, which the barrier leaves out. Every method's rate has r²SCAN's prefactor, in which any other mode within 15 cm⁻¹ of zero counts as 15. The modes are the whole cell's, at the lower cutoff. Structures and charges are r²SCAN's. A way that was still unjoined after a few rounds of NEBs was dropped, unless those put it under every joined hop, in which case more were run. In, Ga and Zn count as bonded to O, F or N within 2.65, 2.35 and 2.5 Å, and to Cl within 0.35 more. Two anions are bonded within 2.1 Å, or 2.3 with Cl. A metal's count of O leaves out an added O₂. Its bond to O is broken or made if it passes that length by 0.15 Å on both sides.", "film's_making": "The film is modelled by 8 cubic, periodic and stoichiometric cells of 162 atoms, with no surface and no hydrogen of their own. A learned potential cooled each from a melt, at 30 K/ps from 1,900 to 700 K, at no pressure. Most compositions were cooled more slowly, but those like this one then tend to crystallise. r²SCAN relaxed the cells to zero pressure, though a cube keeps a shear stress of about 1 GPa, and aged them: it put a vacancy (neutral, and +2) or a proton at each O, or a hydride beside each metal atom, relaxed, undid that and relaxed again, and kept any form that was over 0.04 eV lower with no O–O or metal–metal bond. A wider search can still find lower ones. A sputtered or ALD film isn't made so, and its structure may differ.", "known_errors": "At 14 sites of seven such defects in two compositions, r²SCAN's search was repeated with about twice the starts and paths. Two, of F and Cl in an O's place, found lower starts and hadn't ended. Of the others' 14 lowest barriers, eight stayed within 0.05 eV, and six fell, by 3 to 23%, so a lower hop is often missed. Converged again in cells four times as large, in r²SCAN at the lower cutoff, 13 barriers moved by 0.06 eV (root mean square; 4% of their mean), and one of them by about 20%. Another, which moves 26 atoms, didn't converge there. At the same structures, 94 r²SCAN barriers, none of them O₂'s, differed in VASP by 0.05 eV (root mean square; 4% of their mean), and the oxide ion's by 9%. Against the RPA at the same structures, 131 barriers of F, Cl, N₂ and the oxide ion differed by 8% in r²SCAN, 4% in HSE06, 5% in DD-PBE0 and 14% in HISS (root mean squares, over their mean of 1.3 eV). These defects' prefactors weren't tested, and nor was the harmonic approximation.", "lab_check": "We know of no measured barrier or rate that is surely this defect's, so these values are unchecked.", "cell": {"atoms": "In18 Ga18 Zn36 O90", "side_Å": 12.61, "film's_density_g/cm³": 5.67}, "site": "cell 3, site 109, an O that was chosen at random, apart from its cell's others", "charges": [{"charge": "−1", "start": {"it_is": "a chloride ion", "its_anions": [{"atom": "Cl", "its_metals_(and_how_many_O_each_has)": "Zn at 2.42 Å (3 O), Ga at 2.54 Å (4 O), Zn at 2.61 Å (4 O)", "Bader_charge_e": -0.69}]}, "search": "63 relaxations at neighbouring places, 46 NEBs and 42 saddles, some of which may be the same", "hops": [{"hop": "Cl moves to another place", "its_move_Å": 4.48, "its_metals": {"kept": "none", "lost": "GaZn2", "gained": "GaZn4"}, "saddles_on_the_way": 11, "at_the_highest": "a rearrangement on the way", "film's_change": {"furthest_move": "Cl by 4.48 Å", "move_over_0.5_Å": "1 Cl, 8 Zn, 14 O, 2 In and 2 Ga", "bonds_broken": "3 In–O, 1 Ga–O and 13 Zn–O", "bonds_made": "4 In–O, 3 Ga–O and 12 Zn–O"}, "saddle": {"its_unstable_mode_moves_most": "O", "its_anions": [{"atom": "Cl", "its_metals_(and_how_many_O_each_has)": "Zn at 2.32 Å (3 O), Zn at 2.52 Å (3 O), Ga at 2.65 Å (4 O), Zn at 2.73 Å (4 O), Zn at 2.74 Å (4 O)", "Bader_charge_e": -0.68}], "moving_O's_metals": "Zn at 1.94 Å (4 O), Ga at 1.94 Å (5 O), In at 2.06 Å (5 O)", "atoms_within_3.5_Å_of_the_moving_O_xyz": "O 0.00 0.00 0.00; Zn 0.84 -1.59 0.74; Ga -1.50 -0.37 -1.18; In -0.33 1.97 0.51; O -2.05 1.51 -0.71; O -1.81 -2.02 -0.40; O -0.61 -0.29 -2.81; O 2.09 -0.59 2.06; Cl 2.66 -0.91 -1.17; O 1.79 2.31 0.94; Zn 0.91 1.02 -2.80; Zn 3.06 1.47 -0.43; Ga 2.02 1.23 2.50", "imaginary_wavenumber_cm⁻¹": 55}, "end": {"it_is": "a chloride ion", "its_anions": [{"atom": "Cl", "its_metals_(and_how_many_O_each_has)": "Zn at 2.30 Å (3 O), Ga at 2.37 Å (4 O), Zn at 2.77 Å (5 O), Zn at 2.80 Å (3 O), Zn at 2.85 Å (4 O)", "Bader_charge_e": -0.67}]}, "end_over_the_start_eV": {"r²SCAN": 1.02, "HSE06": 1.29, "DD-PBE0": 1.37, "HISS": 1.59, "HSE06, relaxed": 1.29}, "barrier_eV": {"r²SCAN": 1.27, "HSE06": 1.53, "DD-PBE0": 1.62, "HISS": 1.92, "HSE06, relaxed": 1.54}, "barrier's_range_across_methods": {"eV": 0.65, "percent_of_their_mean": 41}, "zero-point_change_eV": -0.13, "other_saddles_that_slow_it": [{"over_r²SCAN's_highest_eV": {"r²SCAN": -0.03, "HSE06": -0.09, "DD-PBE0": -0.1, "HISS": -0.13}, "imaginary_wavenumber_cm⁻¹": 73, "zero-point_change_eV": -0.1, "prefactor_THz": {"100 °C": 810.0, "250 °C": 560.0, "400 °C": 480.0}}, {"over_r²SCAN's_highest_eV": {"r²SCAN": -0.11, "HSE06": -0.09, "DD-PBE0": -0.11, "HISS": -0.24}, "imaginary_wavenumber_cm⁻¹": 45, "zero-point_change_eV": -0.06, "prefactor_THz": {"100 °C": 38.0, "250 °C": 31.0, "400 °C": 28.0}}, {"over_r²SCAN's_highest_eV": {"r²SCAN": -0.13, "HSE06": -0.11, "DD-PBE0": -0.13, "HISS": -0.21}, "imaginary_wavenumber_cm⁻¹": 49, "zero-point_change_eV": -0.09, "prefactor_THz": {"100 °C": 1100.0, "250 °C": 750.0, "400 °C": 650.0}}, {"over_r²SCAN's_highest_eV": {"r²SCAN": -0.15, "HSE06": -0.07, "DD-PBE0": -0.06, "HISS": -0.01}, "imaginary_wavenumber_cm⁻¹": 162, "zero-point_change_eV": -0.16, "prefactor_THz": {"100 °C": 27000.0, "250 °C": 14000.0, "400 °C": 11000.0}}, {"over_r²SCAN's_highest_eV": {"r²SCAN": -0.19, "HSE06": -0.21, "DD-PBE0": -0.23, "HISS": -0.29}, "imaginary_wavenumber_cm⁻¹": 30, "zero-point_change_eV": -0.08, "prefactor_THz": {"100 °C": 140.0, "250 °C": 99.0, "400 °C": 87.0}}], "rates": {"100 °C": {"prefactor_THz": 6500.0, "log10_of_the_rate_per_second": {"r²SCAN": -2.3, "HSE06": -6.0, "DD-PBE0": -6.9, "HISS": -10.3, "HSE06, relaxed": -6.1}, "range_in_decades": 7.9}, "250 °C": {"prefactor_THz": 4000.0, "log10_of_the_rate_per_second": {"r²SCAN": 2.1, "HSE06": -0.5, "DD-PBE0": -1.1, "HISS": -3.3, "HSE06, relaxed": -0.6}, "range_in_decades": 5.4}, "400 °C": {"prefactor_THz": 3200.0, "log10_of_the_rate_per_second": {"r²SCAN": 4.6, "HSE06": 2.6, "DD-PBE0": 2.1, "HISS": 0.5, "HSE06, relaxed": 2.5}, "range_in_decades": 4.1}}, "notes": ["Its prefactor is unusually large, as the modes are much softer at the saddle. The harmonic rate may be too high.", "Its rates count the other saddles given too, while the barrier and the prefactor beside them are those of r²SCAN's highest alone. A height over it is from single points at both saddles, as the search left them, with spin tested only at a narrow gap. Relaxed HSE06 takes HSE06's.", "Much of the cell rearranges on the way, so its barrier and prefactor may depend strongly on the cell's size."]}, {"hop": "Cl moves to another place", "its_move_Å": 3.38, "its_metals": {"kept": "none", "lost": "GaZn2", "gained": "Zn2"}, "saddles_on_the_way": 4, "film's_change": {"furthest_move": "Cl by 3.38 Å", "move_over_0.5_Å": "1 Cl, 13 O, 9 Zn and 2 In", "bonds_broken": "3 In–O and 8 Zn–O", "bonds_made": "3 In–O, 2 Ga–O and 12 Zn–O"}, "saddle": {"its_unstable_mode_moves_most": "O", "its_anions": [{"atom": "Cl", "its_metals_(and_how_many_O_each_has)": "Zn at 2.37 Å (4 O), Zn at 2.44 Å (3 O), Zn at 2.65 Å (4 O), Zn at 2.71 Å (3 O), Zn at 2.79 Å (4 O)", "Bader_charge_e": -0.67}], "moving_O's_metals": "Zn at 1.88 Å (4 O), Ga at 1.95 Å (6 O), Zn at 2.12 Å (4 O)", "atoms_within_3.5_Å_of_the_moving_O_xyz": "O 0.00 0.00 0.00; Zn -1.80 -0.55 0.08; Ga -0.06 1.36 1.39; Zn 2.04 -0.56 0.07; O 1.93 1.30 0.91; In 1.31 2.13 -1.08; O -0.27 2.71 0.01; O -2.14 1.10 1.31; Cl 1.05 -2.57 -0.72; Zn 0.05 -1.40 -2.61; O 0.23 0.59 3.16; O 2.48 -1.50 1.77; O -3.18 -0.15 -1.35; O 1.59 1.06 -2.90", "imaginary_wavenumber_cm⁻¹": 41}, "end": {"it_is": "a chloride ion", "its_anions": [{"atom": "Cl", "its_metals_(and_how_many_O_each_has)": "Zn at 2.28 Å (3 O), Zn at 2.31 Å (3 O)", "Bader_charge_e": -0.64}]}, "end_over_the_start_eV": {"r²SCAN": 0.15, "HSE06": 0.34, "DD-PBE0": 0.4, "HISS": 0.65, "HSE06, relaxed": 0.35}, "barrier_eV": {"r²SCAN": 1.48, "HSE06": 1.82, "DD-PBE0": 1.93, "HISS": 2.4}, "barrier's_range_across_methods": {"eV": 0.92, "percent_of_their_mean": 48}, "zero-point_change_eV": -0.18, "rates": {"100 °C": {"prefactor_THz": 67000.0, "log10_of_the_rate_per_second": {"r²SCAN": -3.2, "HSE06": -7.8, "DD-PBE0": -9.2, "HISS": -15.6}, "range_in_decades": 12.4}, "250 °C": {"prefactor_THz": 32000.0, "log10_of_the_rate_per_second": {"r²SCAN": 2.2, "HSE06": -1.1, "DD-PBE0": -2.1, "HISS": -6.7}, "range_in_decades": 8.9}, "400 °C": {"prefactor_THz": 23000.0, "log10_of_the_rate_per_second": {"r²SCAN": 5.3, "HSE06": 2.7, "DD-PBE0": 1.9, "HISS": -1.6}, "range_in_decades": 6.9}}, "notes": ["At the saddle, a run in relaxed HSE06 failed.", "Its prefactor is unusually large, as the modes are much softer at the saddle. The harmonic rate may be too high, or another of its saddles may limit it.", "Much of the cell rearranges on the way, so its barrier and prefactor may depend strongly on the cell's size."]}], "barriers_of_the_other_hops_that_were_found,_in_r²SCAN_at_the_lower_cutoff_eV": [1.65, 2.14, 2.73, 2.95], "notes": ["While its hops were searched, it settled 0.24 eV under the first search's lowest form, in r²SCAN, and they start from there."]}], "note_on_the_runs": "A run of rough relaxations has up to four, with the time of all and the steps of the longest.", "run_times": ["rough r²SCAN relaxations of a search, in our DFT code, 18 runs (163 atoms): 156 to 2,298 s each on 4 vCPUs (AMD EPYC, Intel Xeon).", "rough r²SCAN bands, with their saddles and descents, in our DFT code, 46 runs (163 atoms): 150 to 8,386 s each on 4 vCPUs (AMD EPYC, Intel Xeon).", "r²SCAN saddle search and single point, in our DFT code, 2 runs (163 atoms): 188 to 396 s each on 8 vCPUs (AMD EPYC, Intel Xeon).", "single points in HSE06, DD-PBE0, HISS, with the search for lower states, in our DFT code, 4 runs (163 atoms): 37 to 52 s each on one H100.", "HSE06 saddle search and single point, in our DFT code (163 atoms): 38 s on one H100.", "r²SCAN relaxation and single point, in our DFT code, 2 runs (163 atoms): 323 to 491 s each on 8 vCPUs (Intel Xeon).", "HSE06 relaxation and single point, in our DFT code, 2 runs (163 atoms): 22 to 25 s each on one H100.", "the whole cell's rough r²SCAN force constants, by finite differences, in our DFT code, 9 runs (163 atoms): 165 to 196 s each on one H100.", "single points in r²SCAN, HSE06, DD-PBE0, HISS, with the search for lower states, in our DFT code, 7 runs (163 atoms): 40 to 73 s each on one H100."]}